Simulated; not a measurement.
{"material": "C2/c BiO₂(100) on C2/c Y₂MoO₆(100)", "family": "junctions of semiconductors and insulators", "design": {"substrate": "Y2MoO6", "film": "BiO2", "fit": 1}, "method": "One abrupt interface between two stoichiometric slabs in vacuum, at 0 K, with the film strained to the substrate. Indices are on the axes of each space group's standard setting. Each crystal was relaxed beforehand in r²SCAN+rVV10 in VASP. The learned potential PET-MAD ranked its faces and endings, and with D3 chose the arrangement, and but for magnetic metals and some other magnets set the film's thinning and inner displacements and each slab's far face, which DFT holds as they are. r²SCAN+rVV10 in our DFT code (PAW, 480 eV, dipole correction) relaxed up to 6 Å on each side of the interface, and the same atoms of each slab alone, for up to three pairs of endings. The values are those of the pair with the highest work of separation less the cost of its two cuts, which is the potential's less what the bare slabs gain in DFT. Band edges are those of the unstrained bulk crystals in HSE06, plus any spin–orbit shift from r²SCAN in VASP, lined up by the atoms' potentials in each slab's middle, and followed to the interface along any field there.", "check_against_measurements": {"summary": "The valence offsets were compared with published measurements on 103 pairs, whatever face was measured, and the conduction offsets on 40, many of them derived from measured gaps. They were 0.91 and 0.93 eV off (root mean square). Half of the valence offsets were within 0.38 eV, but 19 missed by over 1 eV, and the worst by 3.9 eV. Sorted afterwards, those with a face that is said to be made neutral by a partly filled plane, or with a warning of a field, did no better than predicting no change, and those with a gap of over 6 eV were about 1.2 eV off. The work and the dipole are unchecked. About a fifth of the library was added after this comparison: most of its magnets, ordered alloys and semimetals, every crystal of over 24 atoms, and those with Pr, Nd or a noble gas.", "properties": {"valence offset": {"bar": "missed, with a mean error in a change of 0.92 eV, against a bar of 0.35 and 1.76 for predicting no change", "least_change_taken_as_resolved": "0.95 eV"}, "conduction offset": {"bar": "missed, with a mean error in a change of 0.70 eV, against a bar of 0.35 and 1.42 for predicting no change", "least_change_taken_as_resolved": "0.95 eV"}}}, "known_limit": "Our DFT code often warns that a k-mesh, which is shifted off Γ, lacks the crystal's symmetry. For 107 bulk crystals with that warning, the HSE06 gaps were within 0.1 eV of VASP's. Its effect on the slabs is untested.", "warnings": ["Only those faces of Y₂MoO₆ that have small cells were tried, so it may have one of lower energy.", "Nothing tests how far the two crystals would react in time, or whether this interface could be grown. Other faces, endings or oxygen contents can give very different values."], "caution": "Some of these results are doubtful; see the notes after them.", "substrate": {"formula": "Y2MoO6", "space_group": "C2/c", "lattice_lengths_A": [16.307, 10.98, 5.335], "face": "(100)", "cells_in_the_ending": 1, "outer_planes_before_relaxing": "O₄, Y₂Mo₂ at 1.1 Å, O₄ at 2.1 Å, O₄ at 2.5 Å", "on_the_relaxed_bare_face": "each element's outermost atom lies at a depth of 0.0 Å for O, 1.1 Å for Mo and 1.3 Å for Y", "hse06_gap_eV": 3.33, "r2scan_rvv10_gap_without_spin_orbit_coupling_eV": 2.3, "spin_orbit_coupling_included": true, "bare_ionisation_energy_eV": 6.96, "bare_electron_affinity_eV": 3.63}, "film": {"formula": "BiO2", "space_group": "C2/c", "lattice_lengths_A": [12.357, 5.165, 5.562], "face": "(100)", "cells_in_the_ending": 1, "outer_planes_before_relaxing": "Bi, O₂ at 1.1 Å, O₂ at 2.1 Å, Bi₂ at 2.9 Å (the cut goes through a plane of Bi₂, and leaves it partly filled, with Bi)", "on_the_relaxed_bare_face": "each element's outermost atom lies at a depth of 0.0 Å for Bi and 0.5 Å for O", "note": "The lattice lengths are the unstrained crystal's, and the bare levels the strained film's.", "hse06_gap_eV": 2.31, "r2scan_rvv10_gap_without_spin_orbit_coupling_eV": 1.63, "spin_orbit_coupling_included": true, "bare_ionisation_energy_eV": 6.31, "bare_electron_affinity_eV": 4.0}, "fit": "2 cells of BiO₂(100) on 1 of Y₂MoO₆(100), with [010] along [001], in 58.6 Å² and 204 atoms; the film is strained by +3.3% and −1.3% in the plane and −0.8% along its normal", "values": {"valence_offset_eV": -0.45, "conduction_offset_eV": -1.47, "work_of_separation_J_per_m2": 0.47, "shortest_distance_across_A": 2.32, "interface_dipole_eV": -1.1, "alignment": "staggered (type II), with the lower conduction edge in BiO₂ and the higher valence edge in Y₂MoO₆"}, "standard_errors": {}, "definitions": {"valence_offset_eV": "The film's valence edge less the substrate's.", "conduction_offset_eV": "The film's conduction edge less the substrate's.", "work_of_separation_J_per_m2": "The energy to part the interface into two relaxed slabs, with the film still strained.", "shortest_distance_across_A": "The shortest distance between an atom of the substrate and one of the film.", "interface_dipole_eV": "How far joining raises the film's levels against the substrate's, from where a common vacuum level puts them."}, "search": ["the learned potential PET-MAD, with D3's dispersion, relaxed 32 placings, and has a work of separation of 0.51 J/m² for this one", "Y₂MoO₆ ends, before relaxing and in one cell of its face, in O₄, Y₂Mo₂ at 1.1 Å, O₄ at 2.1 Å, O₄ at 2.5 Å", "BiO₂ ends, before relaxing and in one cell of its face, in Bi, O₂ at 1.1 Å, O₂ at 2.1 Å, Bi₂ at 2.9 Å (the cut goes through a plane of Bi₂, and leaves it partly filled, with Bi)"], "other_endings": [], "bonding": "shortest distance across 2.32 Å (O–Y, the film's atom first); contacts within 1.17 times their covalent radii and 0.7 Å of both atoms' shortest: O–Y 3.4 per nm² at 2.32–2.53 Å, Bi–O 1.7 per nm² at 2.38 Å", "structure": {"cell_A": [[5.335, 0.0, 0.0], [0.0, 10.98, 0.0], [0.0, 0.0, 60.48]], "symbols": "O O O O Y Y Mo Mo O O O O O O O O Y Y Y Y O O O O O O O O Mo Mo Y Y O O O O O O O O Y Y Mo Mo O O O O O O O O Y Y Y Y O O O O O O O O Mo Mo Y Y O O O O O O O O Y Y Mo Mo O O O O O O O O Y Y Y Y O O O O O O O O Mo Mo Y Y O O O O Bi O O O O Bi Bi O O O O Bi Bi O O O O Bi Bi O O O O Bi Bi O O O O Bi Bi O O O O Bi Bi O O O O Bi Bi O O O O Bi Bi O O O O Bi Bi O O O O Bi Bi O O O O Bi Bi O O O O Bi Bi O O O O Bi Bi O O O O Bi Bi O O O O Bi Bi O O O O Bi", "substrate_atoms": 108, "positions_from_the_learned_potential_A": [[0.94, 5.98, 7.11], [3.6, 5.01, 7.11], [2.69, 8.1, 7.21], [0.02, 2.88, 7.21], [4.08, 9.48, 8.4], [1.41, 1.5, 8.4], [1.72, 6.98, 8.22], [4.39, 4.0, 8.22], [0.35, 7.93, 9.02], [3.02, 3.05, 9.02], [0.26, 10.81, 9.22], [2.93, 0.17, 9.23], [2.49, 5.89, 9.49], [5.16, 5.09, 9.49], [3.06, 8.44, 9.85], [0.4, 2.54, 9.85], [4.23, 1.21, 10.8], [1.56, 9.77, 10.8], [4.27, 6.88, 10.75], [1.6, 4.1, 10.76], [2.84, 2.59, 11.9], [0.17, 8.39, 11.9], [3.38, 5.15, 12.03], [0.71, 5.83, 12.03], [0.27, 0.19, 12.18], [2.94, 10.79, 12.18], [0.08, 3.07, 12.42], [2.74, 7.91, 12.42], [4.01, 3.94, 13.18], [1.34, 7.04, 13.18], [1.73, 1.27, 13.4], [4.4, 9.71, 13.4], [2.78, 3.24, 14.34], [0.12, 7.74, 14.34], [4.83, 4.93, 14.44], [2.16, 6.05, 14.44], [3.52, 0.56, 14.89], [0.85, 10.42, 14.89], [0.23, 2.25, 14.98], [2.89, 8.73, 14.98], [1.28, 4.22, 15.92], [3.95, 6.76, 15.92], [4.33, 1.55, 16.14], [1.67, 9.43, 16.14], [2.94, 2.42, 16.9], [0.27, 8.56, 16.9], [2.73, 5.29, 17.11], [0.07, 5.69, 17.11], [4.98, 0.34, 17.29], [2.31, 10.64, 17.29], [0.18, 2.9, 17.4], [2.85, 8.08, 17.4], [1.45, 6.67, 18.53], [4.12, 4.31, 18.53], [1.45, 1.48, 18.53], [4.12, 9.5, 18.53], [0.05, 8.08, 19.66], [2.72, 2.9, 19.66], [0.59, 10.64, 19.77], [3.26, 0.34, 19.77], [2.83, 5.69, 19.95], [0.16, 5.29, 19.95], [2.63, 8.56, 20.17], [5.3, 2.42, 20.17], [1.23, 9.43, 20.92], [3.9, 1.55, 20.92], [4.28, 6.76, 21.14], [1.61, 4.22, 21.14], [0.0, 8.73, 22.08], [2.67, 2.25, 22.08], [2.04, 10.42, 22.18], [4.71, 0.56, 22.18], [0.74, 6.05, 22.63], [3.4, 4.93, 22.63], [2.78, 7.74, 22.73], [0.11, 3.24, 22.73], [3.83, 9.71, 23.66], [1.17, 1.27, 23.66], [1.55, 7.04, 23.89], [4.22, 3.94, 23.89], [0.12, 7.89, 24.6], [2.79, 3.09, 24.59], [5.31, 10.75, 24.93], [2.64, 0.22, 24.94], [2.23, 5.84, 24.98], [4.91, 5.15, 24.96], [2.7, 8.43, 25.15], [0.03, 2.55, 25.17], [4.05, 1.15, 26.39], [1.38, 9.82, 26.37], [4.03, 6.95, 26.21], [1.35, 4.01, 26.25], [2.6, 2.55, 27.33], [5.26, 8.4, 27.35], [3.21, 5.06, 27.21], [0.49, 5.91, 27.25], [0.05, 0.13, 27.98], [2.72, 10.8, 27.95], [5.29, 3.07, 28.08], [2.62, 7.97, 27.95], [3.86, 4.09, 28.61], [1.19, 6.99, 28.55], [1.56, 1.47, 28.9], [4.17, 9.46, 28.91], [2.9, 3.2, 29.81], [0.36, 7.88, 29.83], [4.64, 5.3, 29.58], [2.04, 5.73, 29.4], [4.24, 3.95, 53.37], [3.3, 2.09, 52.89], [2.36, 4.75, 52.83], [4.99, 5.34, 51.78], [0.28, 2.82, 51.91], [4.02, 1.6, 51.05], [1.46, 4.36, 51.03], [3.07, 3.26, 50.13], [2.36, 0.57, 50.17], [4.95, 1.11, 49.27], [0.55, 3.86, 49.24], [1.33, 1.98, 48.15], [4.17, 4.72, 48.15], [0.52, 5.62, 47.05], [4.99, 2.88, 47.05], [2.42, 3.46, 46.11], [3.08, 0.72, 46.11], [1.42, 5.13, 45.24], [4.09, 2.38, 45.24], [0.42, 1.31, 44.38], [5.08, 4.05, 44.38], [2.31, 4.64, 43.43], [3.19, 1.89, 43.44], [4.0, 5.53, 42.34], [1.51, 2.78, 42.34], [3.19, 3.69, 41.24], [2.32, 0.94, 41.24], [5.09, 1.53, 40.29], [0.42, 4.27, 40.3], [4.08, 3.19, 39.43], [1.42, 0.45, 39.43], [3.09, 4.86, 38.57], [2.41, 2.12, 38.56], [4.98, 2.7, 37.62], [0.53, 5.45, 37.62], [1.33, 3.6, 36.52], [4.17, 0.85, 36.52], [0.49, 1.79, 35.23], [4.98, 4.48, 35.48], [2.49, 5.11, 34.78], [3.08, 2.14, 34.68], [1.41, 1.52, 33.31], [3.96, 3.86, 33.81], [5.19, 2.77, 32.55], [5.16, 5.43, 32.92], [1.75, 1.06, 31.15], [2.38, 3.37, 32.56], [1.07, 4.49, 31.26], [4.24, 9.44, 53.37], [3.3, 7.59, 52.89], [2.36, 10.24, 52.83], [4.99, 10.83, 51.78], [0.28, 8.31, 51.91], [4.02, 7.09, 51.05], [1.46, 9.85, 51.03], [3.07, 8.75, 50.13], [2.36, 6.06, 50.17], [4.95, 6.6, 49.27], [0.55, 9.35, 49.24], [1.33, 7.47, 48.15], [4.17, 10.21, 48.15], [0.52, 0.13, 47.05], [4.99, 8.37, 47.05], [2.42, 8.96, 46.11], [3.08, 6.21, 46.11], [1.42, 10.62, 45.24], [4.09, 7.87, 45.24], [0.42, 6.8, 44.38], [5.08, 9.54, 44.38], [2.31, 10.13, 43.43], [3.19, 7.38, 43.44], [4.0, 0.04, 42.34], [1.51, 8.28, 42.34], [3.19, 9.18, 41.24], [2.32, 6.43, 41.24], [5.09, 7.02, 40.29], [0.42, 9.76, 40.3], [4.08, 8.68, 39.43], [1.42, 5.94, 39.43], [3.09, 10.35, 38.57], [2.41, 7.61, 38.56], [4.98, 8.19, 37.62], [0.53, 10.94, 37.62], [1.33, 9.09, 36.52], [4.17, 6.34, 36.52], [0.57, 7.22, 35.46], [4.9, 9.94, 35.36], [2.32, 10.51, 33.47], [3.1, 7.87, 34.36], [1.47, 6.65, 33.71], [4.16, 9.44, 33.44], [0.53, 8.34, 32.85], [5.24, 0.06, 32.68], [2.3, 6.11, 31.97], [3.58, 9.32, 31.3], [1.45, 9.85, 31.39]], "relaxed_positions_A": [[0.94, 5.98, 7.11], [3.6, 5.01, 7.11], [2.69, 8.1, 7.21], [0.02, 2.88, 7.21], [4.08, 9.48, 8.4], [1.41, 1.5, 8.4], [1.72, 6.98, 8.22], [4.39, 4.0, 8.22], [0.35, 7.93, 9.02], [3.02, 3.05, 9.02], [0.26, 10.81, 9.22], [2.93, 0.17, 9.23], [2.49, 5.89, 9.49], [5.16, 5.09, 9.49], [3.06, 8.44, 9.85], [0.4, 2.54, 9.85], [4.23, 1.21, 10.8], [1.56, 9.77, 10.8], [4.27, 6.88, 10.75], [1.6, 4.1, 10.76], [2.84, 2.59, 11.9], [0.17, 8.39, 11.9], [3.38, 5.15, 12.03], [0.71, 5.83, 12.03], [0.27, 0.19, 12.18], [2.94, 10.79, 12.18], [0.08, 3.07, 12.42], [2.74, 7.91, 12.42], [4.01, 3.94, 13.18], [1.34, 7.04, 13.18], [1.73, 1.27, 13.4], [4.4, 9.71, 13.4], [2.78, 3.24, 14.34], [0.12, 7.74, 14.34], [4.83, 4.93, 14.44], [2.16, 6.05, 14.44], [3.52, 0.56, 14.89], [0.85, 10.42, 14.89], [0.23, 2.25, 14.98], [2.89, 8.73, 14.98], [1.28, 4.22, 15.92], [3.95, 6.76, 15.92], [4.33, 1.55, 16.14], [1.67, 9.43, 16.14], [2.94, 2.42, 16.9], [0.27, 8.56, 16.9], [2.73, 5.29, 17.11], [0.07, 5.69, 17.11], [4.98, 0.34, 17.29], [2.31, 10.64, 17.29], [0.18, 2.9, 17.4], [2.85, 8.08, 17.4], [1.45, 6.67, 18.53], [4.12, 4.31, 18.53], [1.45, 1.48, 18.53], [4.12, 9.5, 18.53], [0.05, 8.08, 19.66], [2.72, 2.9, 19.66], [0.59, 10.64, 19.77], [3.26, 0.34, 19.77], [2.83, 5.69, 19.95], [0.16, 5.29, 19.95], [2.63, 8.56, 20.17], [5.3, 2.42, 20.17], [1.23, 9.43, 20.92], [3.9, 1.55, 20.92], [4.28, 6.76, 21.14], [1.61, 4.22, 21.14], [0.0, 8.73, 22.08], [2.67, 2.25, 22.08], [2.04, 10.42, 22.18], [4.71, 0.56, 22.18], [0.74, 6.05, 22.63], [3.4, 4.93, 22.63], [2.78, 7.74, 22.73], [0.11, 3.24, 22.73], [3.83, 9.71, 23.66], [1.17, 1.27, 23.66], [1.55, 7.04, 23.89], [4.22, 3.94, 23.89], [0.13, 7.9, 24.61], [2.8, 3.09, 24.61], [5.3, 10.76, 24.93], [2.64, 0.23, 24.94], [2.24, 5.83, 24.97], [4.92, 5.15, 24.96], [2.69, 8.42, 25.15], [0.03, 2.56, 25.18], [4.05, 1.16, 26.37], [1.38, 9.82, 26.35], [4.03, 6.95, 26.2], [1.36, 4.02, 26.25], [2.61, 2.57, 27.34], [5.27, 8.4, 27.35], [3.22, 5.06, 27.22], [0.5, 5.93, 27.24], [0.05, 0.14, 27.97], [2.72, 10.8, 27.94], [5.3, 3.09, 28.11], [2.62, 7.97, 27.95], [3.85, 4.1, 28.62], [1.19, 7.01, 28.54], [1.57, 1.46, 28.9], [4.19, 9.48, 28.9], [2.87, 3.21, 29.81], [0.37, 7.92, 29.82], [4.62, 5.31, 29.61], [2.01, 5.73, 29.41], [4.25, 3.92, 53.34], [3.31, 2.07, 52.86], [2.37, 4.73, 52.8], [5.0, 5.31, 51.75], [0.29, 2.79, 51.88], [4.03, 1.57, 51.02], [1.47, 4.34, 51.0], [3.08, 3.23, 50.1], [2.37, 0.54, 50.14], [4.96, 1.09, 49.24], [0.55, 3.83, 49.21], [1.34, 1.95, 48.12], [4.18, 4.69, 48.12], [0.53, 5.6, 47.02], [4.99, 2.85, 47.02], [2.43, 3.44, 46.08], [3.09, 0.69, 46.08], [1.42, 5.1, 45.21], [4.09, 2.36, 45.21], [0.43, 1.28, 44.35], [5.09, 4.03, 44.35], [2.32, 4.61, 43.4], [3.2, 1.86, 43.41], [4.0, 5.5, 42.31], [1.52, 2.76, 42.31], [3.2, 3.66, 41.21], [2.33, 0.92, 41.21], [5.09, 1.5, 40.26], [0.43, 4.25, 40.27], [4.09, 3.17, 39.4], [1.43, 0.42, 39.4], [3.09, 4.83, 38.53], [2.42, 2.09, 38.53], [4.98, 2.68, 37.59], [0.53, 5.42, 37.59], [1.34, 3.57, 36.49], [4.18, 0.82, 36.49], [0.5, 1.76, 35.24], [4.98, 4.46, 35.47], [2.5, 5.1, 34.77], [3.07, 2.14, 34.69], [1.42, 1.51, 33.3], [3.96, 3.84, 33.78], [5.19, 2.74, 32.55], [5.17, 5.41, 32.91], [1.76, 1.01, 31.17], [2.38, 3.35, 32.54], [1.07, 4.49, 31.21], [4.25, 9.41, 53.34], [3.31, 7.56, 52.86], [2.37, 10.22, 52.8], [5.0, 10.8, 51.75], [0.29, 8.28, 51.88], [4.03, 7.06, 51.02], [1.47, 9.83, 51.0], [3.08, 8.72, 50.1], [2.37, 6.03, 50.14], [4.96, 6.58, 49.24], [0.55, 9.32, 49.21], [1.34, 7.44, 48.12], [4.18, 10.19, 48.12], [0.53, 0.11, 47.02], [4.99, 8.34, 47.02], [2.43, 8.93, 46.08], [3.09, 6.18, 46.08], [1.42, 10.59, 45.21], [4.09, 7.85, 45.21], [0.43, 6.77, 44.35], [5.09, 9.52, 44.35], [2.32, 10.1, 43.4], [3.2, 7.35, 43.41], [4.0, 0.01, 42.31], [1.52, 8.25, 42.31], [3.2, 9.15, 41.21], [2.33, 6.41, 41.21], [5.09, 6.99, 40.26], [0.43, 9.74, 40.27], [4.09, 8.66, 39.4], [1.43, 5.91, 39.4], [3.09, 10.32, 38.53], [2.42, 7.58, 38.53], [4.98, 8.17, 37.59], [0.53, 10.91, 37.59], [1.34, 9.06, 36.49], [4.18, 6.31, 36.49], [0.58, 7.19, 35.45], [4.9, 9.92, 35.36], [2.33, 10.5, 33.49], [3.11, 7.85, 34.37], [1.48, 6.62, 33.7], [4.16, 9.41, 33.44], [0.54, 8.32, 32.86], [5.26, 0.02, 32.69], [2.3, 6.09, 31.95], [3.56, 9.28, 31.33], [1.46, 9.83, 31.41]], "largest_force_eV_per_A": 0.031}, "notes_on_the_results": {"warnings": ["BiO₂'s bare levels, and so the dipole, are those of its partly filled plane, and may be far from a real surface's. So may the line-up, where the crystals hardly bond."]}, "run_times": ["structure search with the learned potential PET-MAD and D3 (204 atoms): 651 s on 16 vCPUs (AMD EPYC).", "r²SCAN+rVV10 potentials and edges of a bulk crystal in our DFT code, 2 runs (12 to 36 atoms): 20 to 29 s each on 16 vCPUs (AMD EPYC, Intel Xeon).", "HSE06 band edges of a bulk crystal in our DFT code (36 atoms): 14 s on 60 vCPUs (AMD EPYC).", "HSE06 band edges of a bulk crystal in our DFT code (12 atoms): 13 s on 16 vCPUs (AMD EPYC).", "r²SCAN+rVV10 relaxation of a slab in our DFT code, 3 runs (96 to 204 atoms): 90 to 1,572 s each on 16 vCPUs (AMD EPYC, Intel Xeon).", "r²SCAN+rVV10 single point of a slab in our DFT code, 3 runs (96 to 204 atoms): 34 to 164 s each on 16 vCPUs (AMD EPYC)."]}